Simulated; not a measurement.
{"property": "nucleation of a metal on a surface: a small cluster, flat against heaped", "metal": "Mg", "atoms": 6, "substrate": "bare β-Si₃N₄(0001)", "series": ["Mg clusters on bare β-Si₃N₄(0001), by the number of atoms", "Clusters of 6 atoms on bare β-Si₃N₄(0001), by the metal", "Clusters of 6 Mg atoms, by the substrate"], "slab": "The slab was cut from the bulk crystal, with five atomic planes. Its lowest layers are held at the bulk's places, and their cut bonds are capped with H. Its top was annealed with the learned potential PET-MAD-S 1.6, and r²SCAN+rVV10 then chose among several forms. Its cell has 123 atoms. This is the cleaved face, whose threefold Si and twofold N atoms have states in the gap. The crystal's own narrow channels run straight through the slab, to its held back. So a structure in which the slab's atoms have moved far can count some of that gain as binding.", "method": "Plane-wave PAW DFT, with a dipole correction, a 2×2 k-mesh and 0.03 eV of Gaussian smearing, from which the energies are extrapolated to none. r²SCAN+rVV10 (cutoff 510 eV) chose the structures. PBEsol (510 eV) and rev-vdW-DF2 (510 eV) relaxed those again wherever they give a value, with no wider search. All are on r²SCAN+rVV10's lattice. HSE06+D3(BJ) (510 eV) gives single points on r²SCAN+rVV10's structures. In the DFT code each final energy had a search for lower electronic states with collinear spins, which doesn't try every magnetic order. There is no spin–orbit, zero-point or thermal term, and no vibrations were calculated. The free atom is in each method's lowest state, which needn't be the real atom's.", "search": "The learned potentials PET-MAD-S v1.6.0 and PET-OMat-S v1.0.0 (with D3) and a third one relaxed 578 random, grown and altered starts, some of them as deep as the lone adatom, and any that split or came within 4.3 Å of its periodic image was dropped. r²SCAN+rVV10 at 450 eV on a 1×1 k-mesh shifted off Γ began to relax 28 of their low structures, and went on with 6, of which 2 had the full settings. A potential also chose some of the relaxations' steps, but every structure here ends on DFT's own forces (at most 0.06 eV/Å, or 0.08 in the other relaxed methods). The lone adatom was relaxed from a structure that another search had found.", "definitions": "A cluster is heaped if an atom sits on top of others, or stands over 1.2 Å above one and clearly further from the slab, so an upright one counts. Any other is called flat, and can be tilted, puckered or even three-dimensional. Either may be a saddle. One under which a bond of the slab has parted counts apart, as reacted. Reactions, alloying and defects weren't searched for. But for their difference, the energies are of the lower of flat and heaped, and a positive binding is a gain.", "known_errors": "This method missed our own marks against measurements. In r²SCAN+rVV10, dimers' binding on metals had a median error of 47% (0.09 eV; always guessing the measured median gives 34%), too strong in 6 of 14, with the right sign in 10 of 11 changes over 0.1 eV. Lone atoms' binding, nearly all on metals, had a median error of 26% (0.53 eV; always guessing the measured median gives 15%), too strong in 21 of 26, with the right sign in 48 of 62 changes over 0.1 eV. Whether the flat cluster of six is the lower gave the observed wetting in 50 of 59 pairs, and wrongly said 'wets' in 9 and 'does not wet' in 0, while guessing that metals alone are wetted gets 50. No nitride, silica or passivated face was among these. A search of twice the effort from another seed, on 25 random pairs of this sort, ended over 0.1 eV lower for 8 of 129 structures and as much higher for 1 (by at most 1.2 eV, or 11% of that one's binding against free atoms). It found 6 forms that the first hadn't, and missed 3. With a denser mesh (and a metal one layer thicker) or a wider sheet, the binding per atom of 12 clusters of four against free atoms moved by at most 0.09 eV (2%). Heaped less flat moved by at most 0.11 eV (10% of its mean size), but for one case whose new search missed the lowest heap, by 2.0 eV.", "doubts": ["Some of these results are doubtful; see the notes after them."], "note": "Its flat form's atoms differ in height by 1.3 Å, so that form isn't a level layer. Its heaped form reaches 1.0 Å deeper than the flat one, into the surface or a hollow of it, and so isn't a mound on top.", "energies_eV": {"heaped less flat, for the whole cluster (positive if flat is lower)": {"r²SCAN+rVV10": 0.9, "PBEsol": 0.89, "rev-vdW-DF2": 0.86, "HSE06+D3(BJ)": 0.96}, "binding per atom, against lone adatoms": {"r²SCAN+rVV10": -0.46, "PBEsol": -0.21, "rev-vdW-DF2": -0.16, "HSE06+D3(BJ)": -0.33}, "binding of the last atom, against a lone adatom": {"r²SCAN+rVV10": -0.85, "PBEsol": -0.74, "rev-vdW-DF2": -0.73}, "energy per atom over the bulk metal": {"r²SCAN+rVV10": -1.34, "PBEsol": -1.22, "rev-vdW-DF2": -1.34}, "binding per atom, against free atoms": {"r²SCAN+rVV10": 3.16, "PBEsol": 2.94, "rev-vdW-DF2": 2.71, "HSE06+D3(BJ)": 3.17}, "binding against two clusters, of 4 and 2 atoms": {"r²SCAN+rVV10": -1.86, "PBEsol": -1.45, "rev-vdW-DF2": -1.47, "HSE06+D3(BJ)": -1.64}, "binding against two clusters, of 3 and 3 atoms": {"r²SCAN+rVV10": -1.69, "PBEsol": -1.3, "rev-vdW-DF2": -1.3}}, "agreement_on_the_sign": {"heaped less flat, for the whole cluster (positive if flat is lower)": "all 4 methods agree", "binding per atom, against lone adatoms": "all 4 methods agree"}, "structures_in_r²SCAN+rVV10": {"surface_cell_ang": [[13.16, 0.0], [-6.58, 11.4]], "flat": {"shape": "three-dimensional", "raised_atoms": 0, "distances_between_neighbours_ang": [2.95, 2.99, 3.51, 3.53, 3.53], "each_atom's_nearest_in_the_slab_ang": ["N 2.19, N 2.21, N 2.35", "N 2.16, N 2.37", "N 2.22, N 2.25, N 2.29", "N 2.04", "N 2.09, N 2.12, N 2.27", "N 2.19, N 2.23, N 2.35"], "heights_over_the_clean_slab's_highest_atom_but_H_ang": [0.55, 0.76, 0.1, 1.31, 0.02, 0.56], "largest_move_of_a_slab_atom_but_H_ang": 0.52, "bader_charge_e": 8.98, "atoms'_Hirshfeld_moments_muB": [0.0, -0.3, 0.0, -0.4, 0.0, 0.0], "moment_of_the_cell_muB": -2.0, "highest_filled_and_lowest_empty_level_on_the_mesh_from_the_vacuum_eV": [-3.79, -2.54], "binding_within_the_cluster_lifted_off_and_frozen_eV": 0.84, "binding_of_that_frozen_cluster_to_the_slab_eV": 18.12, "distance_to_its_periodic_image_ang": 5.3, "atoms_from_its_middle_ang": ["Mg -4.24 3.52 0.00", "Mg 1.44 1.62 0.21", "Mg -1.95 0.89 -0.44", "Mg 3.14 -0.73 0.76", "Mg 4.74 -2.91 -0.53", "Mg -3.14 -2.40 0.02"], "nearest_slab_atoms_ang": ["N 4.40 -0.69 -0.85", "N 6.55 -3.88 -0.86", "N 3.03 -4.12 -0.80", "N 2.57 3.20 -0.73", "N -2.20 -4.21 -0.77", "N -6.29 3.68 -0.75", "N -2.21 3.14 -0.80", "N 0.05 -0.02 -0.79", "N -3.75 -0.41 -0.80", "N -4.16 -2.89 -2.04", "N -4.15 4.68 -2.05", "Si 6.13 -0.77 -0.59", "Si -4.61 1.08 -0.63", "Si -0.48 3.07 -0.66", "Si -3.07 3.26 -2.28", "Si -3.46 -1.25 -2.27", "Si -0.79 -1.51 -0.62", "N 2.38 0.88 -2.11", "Si 2.06 -2.69 -0.67", "Si 0.63 0.67 -2.25", "N -4.16 1.91 -2.26", "N -1.74 -1.53 -2.25", "Si 6.04 -5.40 -1.16", "N 6.60 -1.48 -2.24", "Si -5.90 4.50 -2.20", "Si -3.15 -4.33 -2.19", "N -0.03 2.27 -2.26", "Si 3.08 2.48 -2.17", "Si 7.24 -3.07 -2.20", "Si 3.44 -0.52 -2.24", "N 2.36 -1.87 -2.26", "N 4.84 -5.48 -2.34", "Si 3.15 -5.09 -2.18", "Si -7.14 2.29 -1.04", "Si -0.59 -4.27 -1.05", "Si 2.04 4.80 -0.70", "N 0.25 4.68 -0.59"]}, "heaped": {"shape": "three-dimensional", "raised_atoms": 1, "distances_between_neighbours_ang": [3.13, 3.2, 3.31, 3.53, 3.54, 3.85], "each_atom's_nearest_in_the_slab_ang": ["N 2.22, N 2.23, N 2.33", "N 2.12, N 2.24, N 2.28", "N 2.27, N 2.34, N 2.53", "N 2.19, N 2.26, N 2.28, N 2.46", "N 2.05", "N 2.05"], "heights_over_the_clean_slab's_highest_atom_but_H_ang": [0.56, 0.13, 0.76, -0.96, 1.38, 1.47], "largest_move_of_a_slab_atom_but_H_ang": 0.47, "atoms'_Hirshfeld_moments_muB": [0.0, 0.1, -0.3, 0.0, -0.3, 0.5], "moment_of_the_cell_muB": 0.0, "highest_filled_and_lowest_empty_level_on_the_mesh_from_the_vacuum_eV": [-3.72, -2.89], "binding_within_the_cluster_lifted_off_and_frozen_eV": 1.15, "binding_of_that_frozen_cluster_to_the_slab_eV": 16.9, "distance_to_its_periodic_image_ang": 5.6, "atoms_from_its_middle_ang": ["Mg -5.85 3.68 0.00", "Mg -3.59 1.01 -0.43", "Mg -0.16 1.63 0.20", "Mg 2.94 -2.80 -1.51", "Mg 1.65 -0.84 0.83", "Mg 5.02 -2.68 0.91"], "nearest_slab_atoms_ang": ["N 4.92 -3.71 -0.86", "N 2.80 -0.63 -0.86", "N -5.30 -0.19 -0.81", "N 1.25 -4.03 -0.86", "N -7.94 3.80 -0.76", "N -3.83 3.24 -0.82", "N -1.58 0.08 -0.81", "N 0.95 3.36 -0.76", "N -5.78 4.76 -2.06", "N 0.83 -1.79 -2.28", "N 4.92 -1.45 -2.28", "N 0.75 1.01 -2.08", "N 3.19 -5.20 -2.28", "Si -6.22 1.23 -0.65", "Si -4.71 3.36 -2.29", "Si 0.38 -2.59 -0.63", "Si 4.52 -0.66 -0.68", "Si -2.11 3.18 -0.64", "Si -2.41 -1.42 -0.76", "Si -1.01 0.79 -2.26", "Si 1.45 -5.02 -2.19", "Si 4.09 -5.19 -0.74", "Si 1.81 -0.37 -2.23", "N -5.82 2.05 -2.29", "Si 5.69 -3.00 -2.23", "Si -7.52 4.60 -2.21", "N -1.64 2.40 -2.27", "Si 1.48 2.60 -2.19", "N -3.35 -1.48 -2.26", "Si -5.07 -1.18 -2.16", "N 1.02 -4.21 -3.71", "N 2.76 -0.38 -3.71", "N 5.16 -3.82 -3.71", "Si -8.75 2.40 -1.05"]}}, "states_in_HSE06+D3(BJ)": {"flat": {"moment_of_the_cell_muB": -2.0, "highest_filled_and_lowest_empty_level_on_the_mesh_from_the_vacuum_eV": [-4.0, -2.43]}, "heaped": {"moment_of_the_cell_muB": 0.0, "highest_filled_and_lowest_empty_level_on_the_mesh_from_the_vacuum_eV": [-3.78, -2.77]}, "clean slab": {"band_edges_from_the_vacuum_on_a_3x3_mesh_through_Gamma_eV": [-6.75, -3.02]}, "D3's_part_of_heaped_less_flat_which_can_jump_with_coordination_eV": -0.02}, "lone_adatom": {"binding_against_the_free_atom_eV": {"r²SCAN+rVV10": 3.62, "PBEsol": 3.15, "rev-vdW-DF2": 2.87, "HSE06+D3(BJ)": 3.5}, "in_r²SCAN+rVV10": {"each_atom's_nearest_in_the_slab_ang": ["N 2.09, N 2.09, N 2.13"], "heights_over_the_clean_slab's_highest_atom_but_H_ang": [0.04], "largest_move_of_a_slab_atom_but_H_ang": 0.37, "bader_charge_e": 1.71, "atoms'_Hirshfeld_moments_muB": [0.1], "moment_of_the_cell_muB": 2.0, "highest_filled_and_lowest_empty_level_on_the_mesh_from_the_vacuum_eV": [-5.11, -3.42]}}, "free_atom's_unpaired_electrons": {"r²SCAN+rVV10": 0.0, "PBEsol": 0.0, "rev-vdW-DF2": 0.0, "HSE06+D3(BJ)": 0.0}, "bulk_metal_cohesive_energy_eV": {"r²SCAN+rVV10": 1.82, "PBEsol": 1.72, "rev-vdW-DF2": 1.37}, "clean_slab_in_r²SCAN+rVV10": {"band_edges_from_the_vacuum_on_a_3x3_mesh_through_Gamma_eV": [-6.19, -3.34]}, "other_runs": "Those of the lone adatom, the clean slab and the other references are in this pair's record of two atoms, and each smaller cluster's in its own.", "notes_on_the_results": {"doubts": ["An atom of the heaped cluster of 5 lies 0.9 Å below the slab's highest atom but H, and so in the surface or a hollow of it.", "An atom of the heaped cluster lies 1.0 Å below the slab's highest atom but H, and so in the surface or a hollow of it.", "The lone adatom is only metastable. A separate search found one that stretches or opens a bond of the surface, and is more strongly bound by 0.56 eV in r²SCAN+rVV10 (13% of its binding), 0.80 eV in PBEsol (20% of its binding) and 0.49 eV in rev-vdW-DF2 (15% of its binding).", "The program questioned the state or energy of the flat cluster in HSE06+D3(BJ) (changed_filling)."]}, "run_times": ["relaxations with a learned potential, and not DFT, 5 runs (129 atoms): 2 to 44 s each on one shared H100.", "search for a cluster's structures on the learned potential PET-MAD-S v1.6.0 (129 atoms): 1,554 s on 8 vCPUs (AMD EPYC).", "search for a cluster's structures on the learned potential PET-OMat-S v1.0.0 (129 atoms): 1,060 s on 8 vCPUs (AMD EPYC).", "r²SCAN+rVV10 points of a first look at a cluster, in the DFT code, 7 runs (129 atoms): 11 to 19 s each on one H100.", "r²SCAN+rVV10 points of a first look at a cluster (first steps chosen on PET-OMat-S v1.0.0, corrected to them), in the DFT code, 10 runs (129 atoms): 17 to 30 s each on one H100.", "r²SCAN+rVV10 points of a first look at a cluster (first steps chosen on PET-MAD-S v1.6.0, corrected to them), in the DFT code, 11 runs (129 atoms): 22 to 39 s each on one H100.", "r²SCAN+rVV10 points that relax a cluster (first steps chosen on PET-OMat-S v1.0.0, corrected to them), in the DFT code, 3 runs (129 atoms): 37 to 70 s each on one H100.", "r²SCAN+rVV10 points that relax a cluster (first steps chosen on PET-MAD-S v1.6.0, corrected to them), in the DFT code, 2 runs (129 atoms): 41 to 61 s each on one H100.", "r²SCAN+rVV10 points that relax a cluster, in the DFT code (129 atoms): 17 s on one H100.", "r²SCAN+rVV10 points that relax a cluster, with the search for lower states (first steps chosen on PET-OMat-S v1.0.0, corrected to them), in the DFT code (129 atoms): 45 s on one H100.", "r²SCAN+rVV10 points that relax a cluster, with the search for lower states, in the DFT code (129 atoms): 85 s on one H100.", "search for a cluster's structures at the lone adatom's depth, on the learned potential PET-MAD-S v1.6.0 (129 atoms): 570 s on 16 vCPUs (AMD EPYC).", "search for a cluster's structures at the lone adatom's depth, on the learned potential PET-OMat-S v1.0.0 (129 atoms): 147 s on 16 vCPUs (Intel Xeon).", "PBEsol points that relax a cluster, with the search for lower states (first steps chosen on PET-OMat-S v1.0.0, corrected to them), in the DFT code (129 atoms): 32 s on one H100.", "rev-vdW-DF2 points that relax a cluster, with the search for lower states (first steps chosen on PET-OMat-S v1.0.0, corrected to them), in the DFT code (129 atoms): 38 s on one H100.", "HSE06+D3(BJ) single point of a cluster on its slab, with the search for lower states, in the DFT code, 2 runs (129 atoms): 74 to 81 s each on one H100.", "r²SCAN+rVV10 single points of a cluster lifted off its slab, with the search for lower states, in the DFT code, 2 runs (6 atoms): 12 to 17 s each on one H100.", "PBEsol points that relax a cluster, with the search for lower states, in the DFT code (129 atoms): 57 s on one H100.", "rev-vdW-DF2 points that relax a cluster, with the search for lower states, in the DFT code (129 atoms): 56 s on one H100."]}